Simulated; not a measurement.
{"material": "R-3c Fe₂O₃(01-12) on Cmc2₁ Zn₂PN₃(100)", "family": "junctions of semiconductors and insulators", "design": {"substrate": "Zn2PN3", "film": "Fe2O3", "fit": 1}, "method": "One abrupt interface between two stoichiometric slabs in vacuum, at 0 K, with the film strained to the substrate. Indices are on the axes of each space group's standard setting. Each crystal was relaxed beforehand in r²SCAN+rVV10 in VASP. The learned potential PET-MAD ranked its faces and endings, and with D3 chose the arrangement, and but for magnetic metals and some other magnets set the film's thinning and inner displacements and each slab's far face, which DFT holds as they are. r²SCAN+rVV10 in our DFT code (PAW, 480 eV, dipole correction) relaxed up to 6 Å on each side of the interface, and the same atoms of each slab alone, for up to three pairs of endings. The values are those of the pair with the highest work of separation less the cost of its two cuts, which is the potential's less what the bare slabs gain in DFT. Band edges are those of the unstrained bulk crystals in HSE06, plus any spin–orbit shift from r²SCAN in VASP, lined up by the atoms' potentials in each slab's middle, and followed to the interface along any field there.", "check_against_measurements": {"summary": "The valence offsets were compared with published measurements on 103 pairs, whatever face was measured, and the conduction offsets on 40, many of them derived from measured gaps. They were 0.91 and 0.93 eV off (root mean square). Half of the valence offsets were within 0.38 eV, but 19 missed by over 1 eV, and the worst by 3.9 eV. Sorted afterwards, those with a face that is said to be made neutral by a partly filled plane, or with a warning of a field, did no better than predicting no change, and those with a gap of over 6 eV were about 1.2 eV off. The work and the dipole are unchecked. About a fifth of the library was added after this comparison: most of its magnets, ordered alloys and semimetals, every crystal of over 24 atoms, and those with Pr, Nd or a noble gas.", "properties": {"valence offset": {"bar": "missed, with a mean error in a change of 0.92 eV, against a bar of 0.35 and 1.76 for predicting no change", "least_change_taken_as_resolved": "0.95 eV"}, "conduction offset": {"bar": "missed, with a mean error in a change of 0.70 eV, against a bar of 0.35 and 1.42 for predicting no change", "least_change_taken_as_resolved": "0.95 eV"}}}, "known_limit": "Our DFT code often warns that a k-mesh, which is shifted off Γ, lacks the crystal's symmetry. For 107 bulk crystals with that warning, the HSE06 gaps were within 0.1 eV of VASP's. Its effect on the slabs is untested.", "warnings": ["HSE06 can miss a magnet's gap by over 1 eV. It makes those of iron(III)'s and chromium(III)'s oxides too wide, and those of manganese(II)'s compounds too narrow.", "Nothing tests how far the two crystals would react in time, or whether this interface could be grown. Other faces, endings or oxygen contents can give very different values."], "substrate": {"formula": "Zn2PN3", "space_group": "Cmc2_1", "lattice_lengths_A": [9.309, 5.438, 4.92], "face": "(100)", "cells_in_the_ending": 1, "outer_planes_before_relaxing": "Zn₂N₂, P₂N₂ at 1.5 Å, Zn₂N₂ at 3.0 Å", "on_the_relaxed_bare_face": "each element's outermost atom lies at a depth of 0.0 Å for N, 0.1 Å for Zn and 1.3 Å for P", "hse06_gap_eV": 4.21, "r2scan_rvv10_gap_without_spin_orbit_coupling_eV": 3.13, "spin_orbit_coupling_included": true, "bare_ionisation_energy_eV": 6.09, "bare_electron_affinity_eV": 1.88}, "film": {"formula": "Fe2O3", "space_group": "R-3c", "lattice_lengths_A": [4.993, 4.993, 13.698], "face": "(01-12)", "cells_in_the_ending": 1, "outer_planes_before_relaxing": "O₂, Fe₂ at 0.4 Å, O₂ at 1.1 Å, Fe₂ at 1.9 Å", "on_the_relaxed_bare_face": "each element's outermost atom lies at a depth of 0.0 Å for O and 0.4 Å for Fe", "space_group_note": "The group is that without the spins. The cell was relaxed in a magnetic order of lower symmetry.", "note": "The lattice lengths are the unstrained crystal's, and the bare levels the strained film's.", "hse06_gap_eV": 3.44, "r2scan_rvv10_gap_without_spin_orbit_coupling_eV": 1.54, "spin_orbit_coupling_included": false, "bare_ionisation_energy_eV": 6.96, "bare_electron_affinity_eV": 3.52}, "fit": "1 cell of Fe₂O₃(01-12) on 1 of Zn₂PN₃(100), with [2-1-10] along [001], in 26.8 Å² and 108 atoms; the film is strained by +0.7% and −1.5% in the plane and +1.1% along its normal", "values": {"valence_offset_eV": -0.16, "conduction_offset_eV": -0.93, "work_of_separation_J_per_m2": 2.3, "shortest_distance_across_A": 1.95, "interface_dipole_eV": 0.71, "alignment": "staggered (type II), with the lower conduction edge in Fe₂O₃ and the higher valence edge in Zn₂PN₃"}, "standard_errors": {}, "definitions": {"valence_offset_eV": "The film's valence edge less the substrate's.", "conduction_offset_eV": "The film's conduction edge less the substrate's.", "work_of_separation_J_per_m2": "The energy to part the interface into two relaxed slabs, with the film still strained.", "shortest_distance_across_A": "The shortest distance between an atom of the substrate and one of the film.", "interface_dipole_eV": "How far joining raises the film's levels against the substrate's, from where a common vacuum level puts them."}, "search": ["the learned potential PET-MAD, with D3's dispersion, relaxed 32 placings, and has a work of separation of 2.63 J/m² for this one", "Zn₂PN₃ ends, before relaxing and in one cell of its face, in Zn₂N₂, P₂N₂ at 1.5 Å, Zn₂N₂ at 3.0 Å", "Fe₂O₃ ends, before relaxing and in one cell of its face, in O₂, Fe₂ at 0.4 Å, O₂ at 1.1 Å, Fe₂ at 1.9 Å", "the potential has no spin, and was given Ga in place of Fe"], "other_endings": [], "bonding": "shortest distance across 1.95 Å (O–Zn, the film's atom first); contacts within 1.17 times their covalent radii and 0.7 Å of both atoms' shortest: O–Zn 7.5 per nm² at 1.95–1.98 Å, Fe–N 7.5 per nm² at 2.07 Å", "magnetism": ["bulk Fe₂O₃ is antiferromagnetic, with 3.9 µB on Fe, which came lowest from 10 collinear starts in VASP's r²SCAN before it was relaxed, by 102 meV for each magnetic atom; longer and non-collinear orders weren't tried, and the real crystal's may differ", "in our DFT code's spheres, which differ from VASP's, its magnetic atoms nearest the interface have 3.7 µB on Fe, against 3.5 µB on Fe at the bare face; inside the slab they have 3.7 µB on Fe", "Fe₂O₃'s cells are counted as magnetic ones, and its slab's moments needn't cancel", "with spins started as in the bulk, the joined cell has 0.0 µB, and its parts 0.0"], "moments_of_the_structures_atoms_bohr_magnetons": [0.0, 0.0, -0.0, -0.0, -0.0, 0.0, -0.0, -0.0, -0.0, 0.0, -0.0, 0.0, 0.0, 0.0, -0.0, 0.0, 0.0, -0.0, -0.0, -0.0, 0.0, -0.0, 0.0, 0.0, 0.0, -0.0, -0.0, 0.0, 0.0, -0.0, -0.0, 0.0, -0.0, 0.0, -0.0, 0.0, 0.0, 0.0, -0.01, 0.01, 0.0, -0.0, 0.0, -0.0, 0.07, -0.06, 0.01, -0.0, 0.17, -0.17, 3.56, -3.56, 0.01, -0.01, 3.69, -3.69, 0.07, -0.07, 0.02, -0.01, 3.64, -3.64, -0.01, 0.01, 3.69, -3.69, -0.01, 0.01, -0.01, 0.01, 3.7, -3.7, 0.0, -0.0, 3.69, -3.69, -0.02, 0.02, -0.02, 0.02, 3.7, -3.7, 0.0, -0.0, 3.69, -3.69, -0.01, 0.01, -0.02, 0.02, 3.69, -3.7, 0.01, -0.01, 3.66, -3.66, 0.0, -0.01, -0.0, -0.02, 3.68, -3.68, -0.03, -0.02, 3.7, -3.68, 0.14, -0.1], "structure": {"cell_A": [[4.92, 0.0, 0.0], [0.0, 5.438, 0.0], [0.0, 0.0, 51.84]], "symbols": "Zn Zn N N P P N N N N Zn Zn Zn Zn N N P P N N N N Zn Zn Zn Zn N N P P N N N N Zn Zn Zn Zn N N P P N N N N Zn Zn O O Fe Fe O O Fe Fe O O O O Fe Fe O O Fe Fe O O O O Fe Fe O O Fe Fe O O O O Fe Fe O O Fe Fe O O O O Fe Fe O O Fe Fe O O O O Fe Fe O O Fe Fe O O", "substrate_atoms": 48, "positions_from_the_learned_potential_A": [[2.55, 3.49, 6.61], [0.09, 1.95, 6.61], [4.45, 3.79, 6.52], [1.99, 1.64, 6.52], [2.39, 0.88, 7.87], [4.85, 4.56, 7.87], [4.11, 0.65, 7.89], [1.65, 4.79, 7.89], [2.0, 1.65, 9.25], [4.46, 3.79, 9.25], [0.0, 1.85, 9.47], [2.47, 3.58, 9.47], [2.46, 0.87, 11.02], [4.92, 4.57, 11.02], [4.45, 1.07, 11.22], [1.99, 4.37, 11.22], [2.4, 3.59, 12.57], [4.86, 1.85, 12.57], [4.1, 3.36, 12.57], [1.64, 2.08, 12.57], [1.99, 4.37, 13.91], [4.45, 1.07, 13.91], [4.92, 4.57, 14.1], [2.46, 0.87, 14.1], [2.46, 3.58, 15.69], [4.92, 1.85, 15.69], [4.45, 3.79, 15.88], [1.99, 1.65, 15.88], [2.4, 0.87, 17.22], [4.86, 4.57, 17.22], [4.1, 0.64, 17.22], [1.64, 4.79, 17.22], [1.98, 1.66, 18.56], [4.44, 3.78, 18.56], [4.91, 1.85, 18.76], [2.45, 3.59, 18.77], [2.46, 0.87, 20.32], [4.9, 4.56, 20.33], [4.45, 1.05, 20.52], [1.98, 4.39, 20.54], [2.37, 3.58, 21.88], [4.87, 1.82, 21.87], [4.08, 3.34, 21.86], [1.66, 2.06, 21.83], [1.9, 4.35, 23.23], [4.55, 1.02, 23.19], [4.84, 4.48, 23.33], [2.46, 0.86, 23.37], [0.44, 4.23, 45.32], [1.4, 1.51, 45.32], [2.0, 5.15, 44.9], [4.76, 2.43, 44.9], [3.65, 0.88, 44.35], [3.11, 3.6, 44.35], [4.57, 4.81, 43.53], [2.19, 2.09, 43.53], [1.38, 0.13, 43.1], [0.46, 2.85, 43.1], [2.91, 1.92, 41.75], [3.85, 4.64, 41.75], [4.61, 2.72, 41.38], [2.15, 0.0, 41.38], [1.22, 3.91, 40.65], [0.63, 1.2, 40.65], [2.15, 2.4, 39.86], [4.62, 5.12, 39.86], [3.84, 3.25, 39.5], [2.93, 0.53, 39.5], [0.47, 4.97, 38.1], [1.38, 2.26, 38.09], [2.16, 0.39, 37.74], [4.61, 3.11, 37.74], [3.68, 1.59, 36.95], [3.09, 4.31, 36.95], [4.61, 0.07, 36.16], [2.16, 2.79, 36.16], [1.38, 0.93, 35.81], [0.47, 3.64, 35.81], [2.93, 2.65, 34.4], [3.84, 5.37, 34.4], [4.62, 3.5, 34.04], [2.14, 0.79, 34.04], [1.22, 4.7, 33.26], [0.63, 1.99, 33.25], [2.15, 3.19, 32.47], [4.62, 0.47, 32.47], [3.84, 4.04, 32.11], [2.93, 1.32, 32.11], [0.47, 0.33, 30.7], [1.38, 3.05, 30.7], [2.16, 1.18, 30.35], [4.61, 3.9, 30.35], [3.65, 2.38, 29.6], [3.11, 5.1, 29.59], [4.6, 0.87, 28.86], [2.16, 3.58, 28.85], [1.39, 1.64, 28.49], [0.45, 4.36, 28.48], [2.89, 3.42, 27.1], [3.88, 0.73, 27.1], [4.62, 4.21, 26.75], [2.15, 1.47, 26.75], [1.21, 0.01, 25.89], [0.64, 2.73, 25.89], [2.2, 3.83, 25.19], [4.59, 1.2, 25.24], [3.9, 4.68, 25.01], [2.84, 1.96, 24.94]], "relaxed_positions_A": [[2.55, 3.49, 6.61], [0.09, 1.95, 6.61], [4.45, 3.79, 6.52], [1.99, 1.64, 6.52], [2.39, 0.88, 7.87], [4.85, 4.56, 7.87], [4.11, 0.65, 7.89], [1.65, 4.79, 7.89], [2.0, 1.65, 9.25], [4.46, 3.79, 9.25], [0.0, 1.85, 9.47], [2.47, 3.58, 9.47], [2.46, 0.87, 11.02], [4.92, 4.57, 11.02], [4.45, 1.07, 11.22], [1.99, 4.37, 11.22], [2.4, 3.59, 12.57], [4.86, 1.85, 12.57], [4.1, 3.36, 12.57], [1.64, 2.08, 12.57], [1.99, 4.37, 13.91], [4.45, 1.07, 13.91], [4.92, 4.57, 14.1], [2.46, 0.87, 14.1], [2.46, 3.58, 15.69], [4.92, 1.85, 15.69], [4.45, 3.79, 15.88], [1.99, 1.65, 15.88], [2.4, 0.87, 17.22], [4.86, 4.57, 17.22], [4.1, 0.64, 17.22], [1.64, 4.79, 17.22], [1.99, 1.66, 18.56], [4.44, 3.78, 18.56], [4.92, 1.86, 18.74], [2.46, 3.59, 18.75], [2.47, 0.87, 20.32], [4.91, 4.58, 20.32], [4.45, 1.07, 20.49], [1.98, 4.39, 20.52], [2.38, 3.59, 21.86], [4.87, 1.84, 21.84], [4.08, 3.35, 21.85], [1.65, 2.08, 21.83], [1.92, 4.37, 23.2], [4.54, 1.03, 23.17], [4.86, 4.5, 23.32], [2.47, 0.87, 23.34], [0.44, 4.18, 45.43], [1.4, 1.47, 45.43], [2.0, 5.11, 45.02], [4.76, 2.39, 45.02], [3.65, 0.84, 44.46], [3.11, 3.56, 44.46], [4.57, 4.77, 43.65], [2.19, 2.05, 43.65], [1.38, 0.09, 43.21], [0.46, 2.81, 43.22], [2.91, 1.88, 41.86], [3.85, 4.6, 41.86], [4.62, 2.68, 41.49], [2.15, -0.04, 41.49], [1.22, 3.87, 40.76], [0.63, 1.15, 40.76], [2.15, 2.35, 39.97], [4.62, 5.07, 39.97], [3.84, 3.21, 39.62], [2.93, 0.49, 39.62], [0.47, 4.93, 38.21], [1.38, 2.21, 38.21], [2.16, 0.35, 37.85], [4.61, 3.07, 37.85], [3.68, 1.55, 37.07], [3.09, 4.27, 37.06], [4.61, 0.03, 36.28], [2.16, 2.75, 36.28], [1.38, 0.88, 35.92], [0.47, 3.6, 35.92], [2.93, 2.61, 34.51], [3.84, 5.33, 34.51], [4.62, 3.46, 34.16], [2.15, 0.74, 34.16], [1.22, 4.66, 33.37], [0.63, 1.94, 33.37], [2.15, 3.14, 32.58], [4.62, 0.42, 32.58], [3.84, 4.0, 32.23], [2.93, 1.28, 32.23], [0.47, 0.28, 30.82], [1.38, 3.0, 30.82], [2.16, 1.14, 30.46], [4.61, 3.86, 30.46], [3.67, 2.35, 29.68], [3.09, 5.07, 29.67], [4.6, 0.85, 28.9], [2.16, 3.56, 28.9], [1.38, 1.63, 28.54], [0.46, 4.35, 28.54], [2.91, 3.42, 27.15], [3.86, 0.73, 27.14], [4.63, 4.19, 26.8], [2.13, 1.46, 26.79], [1.23, -0.02, 25.92], [0.61, 2.71, 25.93], [2.2, 3.84, 25.19], [4.58, 1.2, 25.23], [3.91, 4.7, 25.0], [2.81, 2.0, 24.93]], "largest_force_eV_per_A": 0.046}, "run_times": ["structure search with the learned potential PET-MAD and D3 (108 atoms): 232 s on 16 vCPUs (AMD EPYC).", "r²SCAN+rVV10 potentials and edges of a bulk crystal in our DFT code, 2 runs (10 to 12 atoms): 5 to 8 s each on 16 vCPUs (AMD EPYC).", "HSE06 band edges of a bulk crystal in our DFT code, 2 runs (10 to 12 atoms): 9 to 16 s each on 16 vCPUs (AMD EPYC).", "r²SCAN+rVV10 relaxation of a slab in our DFT code, 3 runs (48 to 108 atoms): 51 to 607 s each on 16 vCPUs (AMD EPYC, Intel Xeon).", "r²SCAN+rVV10 single point of a slab in our DFT code, 3 runs (48 to 108 atoms): 14 to 170 s each on 16 vCPUs (AMD EPYC)."]}